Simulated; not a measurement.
{"formula": "Ba9SrTi10O30", "space_group": "P4", "property": "relaxed structure and ground state", "method": {"name": "PBEsol", "program": "dft", "in_general": "The crystal is relaxed with density functional theory in a plane-wave PAW code, using PBEsol, a GGA functional, with spin. DFT starts from a learned potential's guess (PET-MAD or PET-OMat) where that lies near the starting structure, and from the starting structure too where the guess goes far. A few collinear magnetic orders are tried wherever a moment survives, and the relaxation keeps the starting symmetry unless such an order lowers it. All this is at 0 K, for perfectly ordered crystals, without zero-point energy, spin–orbit coupling, a Hubbard U or long-range dispersion forces.", "caveats": ["The real crystal has Ba and Sr at random. This is an ordered model of it, in a supercell of ten formula units."]}, "structure": {"cell": {"a": 8.83, "c": 8.06}, "sites": [["Ba", "1a", 0, 0, 0], ["Ba", "4d", 0.1996, 0.4006, -0.0005], ["Ba", "4d", 0.1997, 0.4002, 0.5001], ["Sr", "1a", 0, 0, 0.493], ["Ti", "1b", 0.5, 0.5, 0.2428], ["Ti", "1b", 0.5, 0.5, 0.7422], ["Ti", "4d", 0.0998, 0.7011, 0.2437], ["Ti", "4d", 0.0993, 0.7019, 0.7411], ["O", "1b", 0.5, 0.5, 0.0138], ["O", "1b", 0.5, 0.5, 0.5136], ["O", "2c", 0, 0.5, 0.2601], ["O", "2c", 0, 0.5, 0.757], ["O", "4d", 0.0987, 0.1976, 0.2625], ["O", "4d", 0.0992, 0.1989, 0.7578], ["O", "4d", 0.0995, 0.7011, 0.0146], ["O", "4d", 0.0989, 0.7045, 0.513], ["O", "4d", 0.3002, 0.6011, 0.2593], ["O", "4d", 0.3, 0.601, 0.7583]], "relaxed_in": "PBEsol", "starting_structure": "a guess, made by putting Sr on some of the Ba sites of a supercell of BaTiO3", "before_relaxation": {"space_group": "P4", "cell": {"a": 8.901, "c": 8.027}, "sites": [["Ba", "1a", 0, 0, 0], ["Ba", "4d", 0.2, 0.4, 0], ["Ba", "4d", 0.2, 0.4, 0.5], ["Sr", "1a", 0, 0, 0.5], ["Ti", "1b", 0.5, 0.5, 0.239], ["Ti", "1b", 0.5, 0.5, 0.739], ["Ti", "4d", 0.1, 0.7, 0.239], ["Ti", "4d", 0.1, 0.7, 0.739], ["O", "1b", 0.5, 0.5, 0.0105], ["O", "1b", 0.5, 0.5, 0.5105], ["O", "2c", 0, 0.5, 0.256], ["O", "2c", 0, 0.5, 0.756], ["O", "4d", 0.1, 0.2, 0.256], ["O", "4d", 0.1, 0.2, 0.756], ["O", "4d", 0.1, 0.7, 0.0105], ["O", "4d", 0.1, 0.7, 0.5105], ["O", "4d", 0.3, 0.6, 0.256], ["O", "4d", 0.3, 0.6, 0.756]]}}, "values": {"volume_Å3_per_atom": 12.57, "density_g_per_cm3": 6.03, "formation_energy_eV_per_atom": -3.223, "band_gap_eV": 1.85, "magnetic_order": "none"}, "notes_on_the_results": {"notes": ["Relaxed Ba₉SrTi₁₀O₃₀: space group P4, 50 atoms in the primitive cell, 12.57 Å³ per atom, 6.03 g/cm³", "Neighbours: Ba1, Ba2 and Ba3 have 12 O at 2.76 to 2.91 Å [BaO₁₂ cuboctahedron]. Sr has 12 O (4 at 2.69, 4 at 2.76 and 4 at 2.90 Å) [SrO₁₂ cuboctahedron]. Ti1, Ti2, Ti3 and Ti4 have 6 O at 1.84 to 2.20 Å [TiO₆ octahedron, uneven bonds, angles 85 to 94°]. O1, O2 and O7 have 2 Ti (1 at 1.84 to 1.85 and 1 at 2.18 to 2.20 Å) (180° apart) and 4 Ba at 2.78 to 2.80 Å. O3, O4, O9 and O10 have 2 Ti at 1.98 to 1.99 Å (172 to 173° apart) and 4 Ba at 2.76 to 2.88 Å. O5 and O6 have 2 Ti at 1.96 to 1.97 Å (171 to 172° apart), 1 Sr at 2.69 to 2.90 Å and 3 Ba at 2.77 to 2.91 Å. O8 has 2 Ti at 1.84 and 2.17 Å (178° apart), 1 Sr at 2.76 Å and 3 Ba (1 at 2.79, 1 at 2.80 and 1 at 2.83 Å). The shortest Ba–Ti distance is 3.40 Å, Sr–Ti 3.42 Å, Ti–Ti 3.92 Å, Ba–Ba 3.94 Å and Ba–Sr 3.95 Å.", "Formation energy: −3.223 eV per atom, from bcc Ba (space group Im-3m), fcc Sr (space group Fm-3m), ω-Ti (space group P6/mmm; PBEsol puts this form 14 meV per atom lower than hcp Ti) and O₂ molecules.", "Magnetism: no moments survive from a start with parallel spins.", "Band gap (PBEsol): 1.85 eV. Whether it is direct is left open, since the calculated cell is nearly 10 copies of a smaller one, whose bands it folds together."]}, "run_times": {"this_calculation": ["The learned potential PET-MAD, first guess at the structure, which DFT may not use (50 atoms): 13 s on 4 vCPUs (AMD EPYC).", "PBEsol single point, 2 runs (50 atoms): 12 s (72 k-points) and 24 s (3×3×3 k-mesh, spin-polarised) on 16 vCPUs (AMD EPYC).", "PBEsol relaxation (50 atoms, 3×3×3 k-mesh, 8 steps): 91 s on 16 vCPUs (AMD EPYC).", "PBEsol single point with band energies, 6 runs (50 atoms, 3×3×3 k-mesh): from 19 s (bands at 11 k-points) to 51 s (bands at 31 k-points) on 16 vCPUs (AMD EPYC), summing to 3.6 min.", "Together these used 93 vCPU-minutes."]}}